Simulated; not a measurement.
{"series": "Diffusion of Cu in place of Co, with one Co vacancy, along grain boundaries of CoSi2 (fluorite)", "what_changes": "the boundary", "about": "These values are gathered from the members' own records, and the series may have further members that aren't given here. A pair of members is compared in the methods that have both. The methods disagree on it if two put it in opposite orders, each by more than any stated margin, and it's otherwise too close to tell if one is within that margin. Signs are counted likewise. A percentage is null where the mean size is within the margin. Agreement between methods doesn't show that they're right.", "quantities": [{"quantity": "migration barrier in the easiest direction, in eV", "methods_and_checks": ["r²SCAN forms and saddles in the DFT code, from a learned potential's search, with the other methods as single points on those structures, scaled to their own lattices. They're at 0 K, with one defect in a small periodic cell. Each migration barrier counts from the lowest state in its own cell, so a boundary that binds the mover can have a higher one than the crystal and still carry more. A migration barrier leaves out the cost of forming the defect. Antisites weren't sought beside a guest, while one of the host's own defects stands for any small group that was found with that atom less or more. Too few measurements could be compared to pass or fail our migration barriers in conducting compounds. The mean error of r²SCAN was 1.56 eV for 3 loosely measured activation energies of guests in films of TiN (205% of their size, with all of ours too high). Such measurements disagree widely, and a film may have open gaps between its grains. "], "members": [{"member": "Σ3 (112)[1-10] symmetric tilt boundary", "note": "For Cu in place of Co, with one Co vacancy, at the boundary: its route along [1-10] passes a form with an atom on another element's site, and such routes weren't sought systematically.", "r²SCAN": 2.34, "PBEsol": 2.25, "RPBE": 1.95}, {"member": "Σ11 (113)[1-10] symmetric tilt boundary", "note": "At the boundary a lone Co vacancy's lowest route passes through antisites in r²SCAN. Those weren't sought systematically beside the guest, so the guest's barrier may be too high, and its values don't compare with that vacancy's.", "r²SCAN": 3.68, "PBEsol": 3.55, "RPBE": 3.19}, {"member": "Σ5 (310)[001] symmetric tilt boundary", "note": "At the boundary its lowest form is Si on Co, Si on Co and an empty site of Si, which in r²SCAN is 2.42 eV under the lowest listed one with no antisite. For Cu in place of Co, with one Co vacancy, at the boundary: its lowest form has an atom on another element's site, and might come apart. Such forms weren't sought systematically, so other cells may have one that was missed. In r²SCAN, at the relaxations' settings, it lies 0.59 eV under the lowest relaxed form with none, from which its barriers would be that much lower. The relaxed hops of its routes don't pass that form, so its barriers assume equilibrium between the forms, and leaving it may take more. For Cu in place of Co, with one Co vacancy, at the boundary: its route along [001] passes a form with an atom on another element's site, and such routes weren't sought systematically. At the boundary a lone Co vacancy's lowest form has antisites in r²SCAN. Those weren't sought systematically beside the guest, so the pair may be only metastable, and its values don't compare with that vacancy's.", "r²SCAN": 3.78, "PBEsol": 3.56, "RPBE": 3.32}], "agreement": {"margin": 0.05, "all methods": {"on_each_member's_sign": {"agree": 3, "disagree": 0}, "on_each_pair's_order": {"agree": 2, "disagree": 0, "too_close_to_tell": 1}}, "PBEsol against r²SCAN": {"on_each_member's_sign": {"agree": 3, "disagree": 0}, "on_each_pair's_order": {"agree": 2, "disagree": 0, "too_close_to_tell": 1}, "mean_difference": -0.147, "mean_absolute_difference_as_percent_of_the_mean_size": 4.5, "mean_absolute_difference_in_changes_between_members_as_percent_of_their_mean_size": 9.0}, "RPBE against r²SCAN": {"on_each_member's_sign": {"agree": 3, "disagree": 0}, "on_each_pair's_order": {"agree": 3, "disagree": 0}, "mean_difference": -0.447, "mean_absolute_difference_as_percent_of_the_mean_size": 13.7, "mean_absolute_difference_in_changes_between_members_as_percent_of_their_mean_size": 6.9}}}, {"quantity": "segregation energy of the lowest state, in eV (negative where it's bound)", "methods_and_checks": ["r²SCAN forms and saddles in the DFT code, from a learned potential's search, with the other methods as single points on those structures, scaled to their own lattices. They're at 0 K, with one defect in a small periodic cell. Each migration barrier counts from the lowest state in its own cell, so a boundary that binds the mover can have a higher one than the crystal and still carry more. A migration barrier leaves out the cost of forming the defect. Antisites weren't sought beside a guest, while one of the host's own defects stands for any small group that was found with that atom less or more. Too few measurements could be compared to pass or fail our migration barriers in conducting compounds. The mean error of r²SCAN was 1.56 eV for 3 loosely measured activation energies of guests in films of TiN (205% of their size, with all of ours too high). Such measurements disagree widely, and a film may have open gaps between its grains. "], "members": [{"member": "Σ3 (112)[1-10] symmetric tilt boundary", "note": "For Cu in place of Co, with one Co vacancy, at the boundary: its route along [1-10] passes a form with an atom on another element's site, and such routes weren't sought systematically. For Cu in place of Co, with one Co vacancy, in the perfect crystal: its route in any direction passes a form with an atom on another element's site, and such routes weren't sought systematically.", "r²SCAN": -1.0, "PBEsol": -0.99, "RPBE": -0.93}, {"member": "Σ11 (113)[1-10] symmetric tilt boundary", "note": "For Cu in place of Co, with one Co vacancy, in the perfect crystal: its route in any direction passes a form with an atom on another element's site, and such routes weren't sought systematically. At the boundary a lone Co vacancy's lowest route passes through antisites in r²SCAN. Those weren't sought systematically beside the guest, so the guest's barrier may be too high, and its values don't compare with that vacancy's.", "r²SCAN": -1.76, "PBEsol": -1.57, "RPBE": -1.59}, {"member": "Σ5 (310)[001] symmetric tilt boundary", "note": "At the boundary its lowest form is Si on Co, Si on Co and an empty site of Si, which in r²SCAN is 2.42 eV under the lowest listed one with no antisite. For Cu in place of Co, with one Co vacancy, at the boundary: its lowest form has an atom on another element's site, and might come apart. Such forms weren't sought systematically, so other cells may have one that was missed. In r²SCAN, at the relaxations' settings, it lies 0.59 eV under the lowest relaxed form with none, from which its barriers would be that much lower. The relaxed hops of its routes don't pass that form, so its barriers assume equilibrium between the forms, and leaving it may take more. For Cu in place of Co, with one Co vacancy, at the boundary: its route along [001] passes a form with an atom on another element's site, and such routes weren't sought systematically. For Cu in place of Co, with one Co vacancy, in the perfect crystal: its route in any direction passes a form with an atom on another element's site, and such routes weren't sought systematically. At the boundary a lone Co vacancy's lowest form has antisites in r²SCAN. Those weren't sought systematically beside the guest, so the pair may be only metastable, and its values don't compare with that vacancy's.", "r²SCAN": -2.56, "PBEsol": -2.16, "RPBE": -2.2}], "agreement": {"margin": 0.05, "all methods": {"on_each_member's_sign": {"agree": 3, "disagree": 0}, "on_each_pair's_order": {"agree": 3, "disagree": 0}}, "PBEsol against r²SCAN": {"on_each_member's_sign": {"agree": 3, "disagree": 0}, "on_each_pair's_order": {"agree": 3, "disagree": 0}, "mean_difference": 0.2, "mean_absolute_difference_as_percent_of_the_mean_size": 11.3, "mean_absolute_difference_in_changes_between_members_as_percent_of_their_mean_size": 25.0}, "RPBE against r²SCAN": {"on_each_member's_sign": {"agree": 3, "disagree": 0}, "on_each_pair's_order": {"agree": 3, "disagree": 0}, "mean_difference": 0.2, "mean_absolute_difference_as_percent_of_the_mean_size": 11.3, "mean_absolute_difference_in_changes_between_members_as_percent_of_their_mean_size": 18.6}}}, {"quantity": "migration barrier in the easiest direction less the perfect crystal's, in eV", "methods_and_checks": ["r²SCAN forms and saddles in the DFT code, from a learned potential's search, with the other methods as single points on those structures, scaled to their own lattices. They're at 0 K, with one defect in a small periodic cell. Each migration barrier counts from the lowest state in its own cell, so a boundary that binds the mover can have a higher one than the crystal and still carry more. A migration barrier leaves out the cost of forming the defect. Antisites weren't sought beside a guest, while one of the host's own defects stands for any small group that was found with that atom less or more. Too few measurements could be compared to pass or fail our migration barriers in conducting compounds. The mean error of r²SCAN was 1.56 eV for 3 loosely measured activation energies of guests in films of TiN (205% of their size, with all of ours too high). Such measurements disagree widely, and a film may have open gaps between its grains. "], "members": [{"member": "Σ3 (112)[1-10] symmetric tilt boundary", "note": "For Cu in place of Co, with one Co vacancy, at the boundary: its route along [1-10] passes a form with an atom on another element's site, and such routes weren't sought systematically. For Cu in place of Co, with one Co vacancy, in the perfect crystal: its route in any direction passes a form with an atom on another element's site, and such routes weren't sought systematically.", "r²SCAN": -0.34, "PBEsol": -0.26, "RPBE": -0.2}, {"member": "Σ11 (113)[1-10] symmetric tilt boundary", "note": "For Cu in place of Co, with one Co vacancy, in the perfect crystal: its route in any direction passes a form with an atom on another element's site, and such routes weren't sought systematically. At the boundary a lone Co vacancy's lowest route passes through antisites in r²SCAN. Those weren't sought systematically beside the guest, so the guest's barrier may be too high, and its values don't compare with that vacancy's.", "r²SCAN": 1.0, "PBEsol": 1.04, "RPBE": 1.04}, {"member": "Σ5 (310)[001] symmetric tilt boundary", "note": "At the boundary its lowest form is Si on Co, Si on Co and an empty site of Si, which in r²SCAN is 2.42 eV under the lowest listed one with no antisite. For Cu in place of Co, with one Co vacancy, at the boundary: its lowest form has an atom on another element's site, and might come apart. Such forms weren't sought systematically, so other cells may have one that was missed. In r²SCAN, at the relaxations' settings, it lies 0.59 eV under the lowest relaxed form with none, from which its barriers would be that much lower. The relaxed hops of its routes don't pass that form, so its barriers assume equilibrium between the forms, and leaving it may take more. For Cu in place of Co, with one Co vacancy, at the boundary: its route along [001] passes a form with an atom on another element's site, and such routes weren't sought systematically. For Cu in place of Co, with one Co vacancy, in the perfect crystal: its route in any direction passes a form with an atom on another element's site, and such routes weren't sought systematically. At the boundary a lone Co vacancy's lowest form has antisites in r²SCAN. Those weren't sought systematically beside the guest, so the pair may be only metastable, and its values don't compare with that vacancy's.", "r²SCAN": 1.1, "PBEsol": 1.06, "RPBE": 1.17}], "agreement": {"margin": 0.05, "all methods": {"on_each_member's_sign": {"agree": 3, "disagree": 0}, "on_each_pair's_order": {"agree": 2, "disagree": 0, "too_close_to_tell": 1}}, "PBEsol against r²SCAN": {"on_each_member's_sign": {"agree": 3, "disagree": 0}, "on_each_pair's_order": {"agree": 2, "disagree": 0, "too_close_to_tell": 1}, "mean_difference": 0.0267, "mean_absolute_difference_as_percent_of_the_mean_size": 6.6, "mean_absolute_difference_in_changes_between_members_as_percent_of_their_mean_size": 8.3}, "RPBE against r²SCAN": {"on_each_member's_sign": {"agree": 3, "disagree": 0}, "on_each_pair's_order": {"agree": 3, "disagree": 0}, "mean_difference": 0.0833, "mean_absolute_difference_as_percent_of_the_mean_size": 10.2, "mean_absolute_difference_in_changes_between_members_as_percent_of_their_mean_size": 6.9}}}, {"quantity": "activation energy of that mover's dilute flux in the easiest direction less the perfect crystal's, in eV (with the segregation energy counted)", "methods_and_checks": ["r²SCAN forms and saddles in the DFT code, from a learned potential's search, with the other methods as single points on those structures, scaled to their own lattices. They're at 0 K, with one defect in a small periodic cell. Each migration barrier counts from the lowest state in its own cell, so a boundary that binds the mover can have a higher one than the crystal and still carry more. A migration barrier leaves out the cost of forming the defect. Antisites weren't sought beside a guest, while one of the host's own defects stands for any small group that was found with that atom less or more. Too few measurements could be compared to pass or fail our migration barriers in conducting compounds. The mean error of r²SCAN was 1.56 eV for 3 loosely measured activation energies of guests in films of TiN (205% of their size, with all of ours too high). Such measurements disagree widely, and a film may have open gaps between its grains. "], "members": [{"member": "Σ3 (112)[1-10] symmetric tilt boundary", "note": "For Cu in place of Co, with one Co vacancy, at the boundary: its route along [1-10] passes a form with an atom on another element's site, and such routes weren't sought systematically. For Cu in place of Co, with one Co vacancy, in the perfect crystal: its route in any direction passes a form with an atom on another element's site, and such routes weren't sought systematically.", "r²SCAN": -1.34, "PBEsol": -1.24, "RPBE": -1.13}, {"member": "Σ11 (113)[1-10] symmetric tilt boundary", "note": "For Cu in place of Co, with one Co vacancy, in the perfect crystal: its route in any direction passes a form with an atom on another element's site, and such routes weren't sought systematically. At the boundary a lone Co vacancy's lowest route passes through antisites in r²SCAN. Those weren't sought systematically beside the guest, so the guest's barrier may be too high, and its values don't compare with that vacancy's.", "r²SCAN": -0.76, "PBEsol": -0.53, "RPBE": -0.55}, {"member": "Σ5 (310)[001] symmetric tilt boundary", "note": "At the boundary its lowest form is Si on Co, Si on Co and an empty site of Si, which in r²SCAN is 2.42 eV under the lowest listed one with no antisite. For Cu in place of Co, with one Co vacancy, at the boundary: its lowest form has an atom on another element's site, and might come apart. Such forms weren't sought systematically, so other cells may have one that was missed. In r²SCAN, at the relaxations' settings, it lies 0.59 eV under the lowest relaxed form with none, from which its barriers would be that much lower. The relaxed hops of its routes don't pass that form, so its barriers assume equilibrium between the forms, and leaving it may take more. For Cu in place of Co, with one Co vacancy, at the boundary: its route along [001] passes a form with an atom on another element's site, and such routes weren't sought systematically. For Cu in place of Co, with one Co vacancy, in the perfect crystal: its route in any direction passes a form with an atom on another element's site, and such routes weren't sought systematically. At the boundary a lone Co vacancy's lowest form has antisites in r²SCAN. Those weren't sought systematically beside the guest, so the pair may be only metastable, and its values don't compare with that vacancy's.", "r²SCAN": -1.46, "PBEsol": -1.1, "RPBE": -1.03}], "agreement": {"margin": 0.05, "all methods": {"on_each_member's_sign": {"agree": 3, "disagree": 0}, "on_each_pair's_order": {"agree": 2, "disagree": 1}}, "PBEsol against r²SCAN": {"on_each_member's_sign": {"agree": 3, "disagree": 0}, "on_each_pair's_order": {"agree": 2, "disagree": 1}, "mean_difference": 0.23, "mean_absolute_difference_as_percent_of_the_mean_size": 19.4, "mean_absolute_difference_in_changes_between_members_as_percent_of_their_mean_size": 37.1}, "RPBE against r²SCAN": {"on_each_member's_sign": {"agree": 3, "disagree": 0}, "on_each_pair's_order": {"agree": 2, "disagree": 1}, "mean_difference": 0.283, "mean_absolute_difference_as_percent_of_the_mean_size": 23.9, "mean_absolute_difference_in_changes_between_members_as_percent_of_their_mean_size": 31.4}}}]}